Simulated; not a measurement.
{"film": "amorphous In–Ga–Zn oxide (In:Ga:Zn = 5:1:6)", "defect": "one H in an oxygen vacancy", "series": "Single H atoms in oxygen vacancies in amorphous In–Ga–Zn oxide (In:Ga:Zn = 5:1:6), from site to site", "method": "Plane-wave PAW DFT in our DFT code, at the one k-point (¼, ¼, ¼) and at the film's own fixed lattice. r²SCAN found the structures, with the middle of a smooth cutoff at 330 eV in the searches and then at 540 eV. HSE06, DD-PBE0 and HISS are single points at those structures, at 510 eV. DD-PBE0 has 1/ε∞ = 0.256 of exact exchange, by the film's calculated ε∞, and HISS is a double range-separated hybrid. An even number of electrons was relaxed without spin, and then tested for a lower magnetic state in r²SCAN, but in the hybrids only at saddles with a narrow gap. \"HSE06, relaxed\" is no single point, but has each structure converged again in HSE06. At each charge DFT relaxed starting structures about the site, and for a full shell that stayed there a learned potential proposed more. The lowest form at the site was taken, which needn't be the lowest in the cell. Where hops were searched, it then settled, step by step, into any lower minimum that it reaches with its electrons kept, either over less than 0.2 eV or, if that minimum is no hop away, by a way no higher than its lowest hop. Values are for the settled form unless they say otherwise. Only forms with the H on metal were searched, and a hydroxyl beside trapped electrons may lie lower. Further electrons count as the defect's if a metal within 4.2 Å of the H has a good share of them, so their trap may be a new bond beside it. Some starts at −1 moved metals or an O by 1 to 3 Å to make room for one, and how fast such a form arises is unknown. The learned potential followed up only the first round of those starts, and only where that gave a new or lower form. A hop moves an O or H by over 1.5 Å to another site, or changes what an H is bonded to. It keeps any trapped electrons at every minimum and saddle on its way, and in r²SCAN has a barrier back of at least 0.15 eV. Its barrier is r²SCAN's highest saddle over the start, with no zero-point energy or correction for images. Where it has several, those within 0.1 eV of that one were tested too, and some lower ones, as where its prefactor is large. Its rate adds the waiting time over any of them that lengthens the wait by a quarter or more in some method. An untested one may still be the slowest. A rate is along that one way, and counts no time in any minimum but the start. A hop's end may fall further. A single hop may be undone, so these aren't the activation energies of diffusion. Climbing-image nudged elastic bands (NEBs) ran towards the likeliest neighbouring minima. A saddle was sought at each hump, and any that converged was relaxed down both sides, until saddles, or NEBs with no hump, joined the two ends, or a few rounds had run. The lowest hops found are given, with each sort of end in turn. Rates are from harmonic transition-state theory with quantum modes and no thermal expansion, times Skodje and Truhlar's tunnelling factor for a parabolic barrier. A prefactor is one saddle's rate divided by exp(−barrier/kT), so it includes the zero-point energy, which the barrier leaves out. Every method's rate has r²SCAN's prefactor, in which any other mode within 15 cm⁻¹ of zero counts as 15. The modes are the whole cell's, at the lower cutoff. Structures and charges are r²SCAN's. In, Ga and Zn count as bonded to O within 2.65, 2.35 and 2.5 Å, and to H within 2.45, 2.2 and 2.25. A bond to O is broken or made if it passes that by 0.15 Å on both sides. Coordinates are in Å from the O, the vacant site, the H or the middle of two H.", "film's_making": "The film is modelled by 7 cubic, periodic and stoichiometric cells of 162 atoms, with no surface and no hydrogen of their own. A learned potential cooled each from a melt, at 10 K/ps from 1,900 to 700 K, at no pressure. 1 more of this film's cells was dropped for beginning to crystallise. r²SCAN relaxed the cells to zero pressure, though a cube keeps a shear stress of about 1 GPa, and aged them: it put a vacancy (neutral, and +2) or a proton at each O, or a hydride beside each metal atom, relaxed, undid that and relaxed again, and kept any form that was over 0.04 eV lower with no O–O or metal–metal bond. A wider search can still find lower ones. A sputtered or ALD film isn't made so, and its structure may differ.", "known_errors": "At 34 sites r²SCAN's search was repeated with twice the effort and another seed. Of their 50 lowest barriers, 37 stayed within 0.05 eV. The rest moved by a median of 24%, and three several-fold, mostly as the defect began in another form. At the full cutoff and with opposite finite differences, 12 hops' r²SCAN prefactors moved by 0.08 of a decade (root mean square; 20%), but the harmonic approximation itself wasn't tested. Converged again in cells eight times as large, in r²SCAN at the lower cutoff, 61 barriers moved by 0.10 eV (root mean square; 12% of their mean), and most where the defect rearranges the film widely. Nine more had saddles whose filled level lay over r²SCAN's conduction edge or within 0.3 eV of it, and at least four of those ionised. Even with their electrons kept at the defect, the nine fell by 25% on average (17% in HSE06 at those structures), and two by over 75%. At the same structures, 31 r²SCAN barriers differed in VASP by 0.05 eV (root mean square; 6%). Against the RPA at the same structures, 36 barriers of defects with H were on average 12% lower in r²SCAN, and 7 to 8% in HSE06 and DD-PBE0, while HISS's scattered by 12%. For 24 of bare vacancies, the root mean square difference was 5% in HSE06 and DD-PBE0, 10% in r²SCAN and 14% in HISS.", "lab_check": "We found no measured barrier or rate that is known to be this defect's, so these values are unchecked. Models of films' anneals and transistors' drift that were built on like calculations have missed their tests against measurements.", "cell": {"atoms": "In30 Ga6 Zn36 O90", "side_Å": 12.76, "film's_density_g/cm³": 6.14}, "site": "cell 2, site 145 (In3), an O that was chosen at random, apart from its cell's others", "charges": [{"charge": "+1", "start": {"vacant_O_site_in_the_perfect_film": {"its_metals_(and_how_many_O_each_has)": "In at 2.14 Å (6 O), In at 2.20 Å (5 O), In at 2.21 Å (6 O)", "Bader_charge_e": -1.31, "electron's_potential_energy_over_the_mean_at_O_eV": 0.41}, "hydrogen_is": "H on metal", "hydrogen": [{"nearest_O_Å": 2.667, "its_metals": "In at 1.88 Å (5 O), In at 2.00 Å (5 O)", "Bader_charge_e": -0.5}]}, "search": "51 relaxations at neighbouring places, 25 NEBs and 28 saddles", "ionising": "It can give electrons to the conduction band, as it becomes a hydroxyl. In r²SCAN the lowest such way found has its top 1.42 eV over the start. That is only an upper bound, and has no rate, since the band lies well over its true edge at this k-point. That way is lower than any hop that was found at this charge, so in r²SCAN it would probably ionise first.", "hops": [{"hop": "H moves among the metals", "saddles_on_the_way": 2, "H_moves_Å": [3.21], "film's_change": {"furthest_move": "In by 1.32 Å", "move_over_0.5_Å": "1 In, 3 O and 3 Zn", "bonds_broken": "1 In–O and 4 Zn–O", "bonds_made": "1 In–O and 5 Zn–O"}, "saddle": {"its_unstable_mode_moves_most": "H", "hydrogen": [{"nearest_O_Å": 2.26, "its_metals": "In at 1.74 Å (4 O)", "Bader_charge_e": -0.35}], "atoms_within_3.5_Å_of_the_moving_H_xyz": "H 0.00 0.00 0.00; In -1.59 0.67 -0.20; O 1.22 -0.06 -1.90; Zn 1.29 1.81 -1.08; O -1.46 1.05 1.92; O 0.98 -0.46 2.47; In 1.16 -2.12 -1.34; In 0.65 1.68 2.21; O 0.88 2.87 0.55; O -0.90 -2.61 -1.30; O -3.07 -0.55 -0.94; O -1.48 0.78 -2.81; O 2.77 -1.83 0.07; Ga 0.09 -0.06 -3.35; In -0.93 -0.74 3.14; O -2.20 2.64 -0.51", "imaginary_wavenumber_cm⁻¹": 196}, "end": {"hydrogen_is": "H on metal", "hydrogen": [{"nearest_O_Å": 2.229, "its_metals": "Zn at 1.76 Å (3 O), In at 1.77 Å (4 O)", "Bader_charge_e": -0.37}]}, "end_over_the_start_eV": {"r²SCAN": 1.47, "HSE06": 1.56, "DD-PBE0": 1.57, "HISS": 1.72, "HSE06, relaxed": 1.5}, "barrier_eV": {"r²SCAN": 1.62, "HSE06": 1.7, "DD-PBE0": 1.71, "HISS": 1.95, "HSE06, relaxed": 1.69}, "barrier's_range_across_methods": {"eV": 0.33, "percent_of_their_mean": 19}, "zero-point_change_eV": -0.06, "rates": {"100 °C": {"prefactor_THz": 15.0, "log10_of_the_rate_per_second": {"r²SCAN": -8.7, "HSE06": -9.9, "DD-PBE0": -10.0, "HISS": -13.2, "HSE06, relaxed": -9.7}, "range_in_decades": 4.4, "H's_rate_over_D's": 1.2}, "250 °C": {"prefactor_THz": 12.0, "log10_of_the_rate_per_second": {"r²SCAN": -2.6, "HSE06": -3.4, "DD-PBE0": -3.4, "HISS": -5.7, "HSE06, relaxed": -3.3}, "range_in_decades": 3.2, "H's_rate_over_D's": 1.2}, "400 °C": {"prefactor_THz": 11.0, "log10_of_the_rate_per_second": {"r²SCAN": 0.9, "HSE06": 0.3, "DD-PBE0": 0.2, "HISS": -1.6, "HSE06, relaxed": 0.3}, "range_in_decades": 2.5, "H's_rate_over_D's": 1.2}}}, {"hop": "from H on metal to a hydroxyl", "saddles_on_the_way": 2, "H_moves_Å": [3.02], "film's_change": {"furthest_move": "In by 1.40 Å", "move_over_0.5_Å": "3 In, 9 O and 3 Zn", "bonds_broken": "3 In–O and 3 Zn–O", "bonds_made": "5 In–O and 5 Zn–O"}, "saddle": {"its_unstable_mode_moves_most": "H", "hydrogen": [{"nearest_O_Å": 1.506, "its_metals": "In at 1.87 Å (5 O)", "Bader_charge_e": -0.08}], "atoms_within_3.5_Å_of_the_moving_H_xyz": "H 0.00 0.00 0.00; O 0.93 0.74 0.93; In -1.28 0.20 1.34; Zn 2.16 -0.79 0.57; O -1.53 2.16 0.22; O 0.20 1.15 -2.70; O 2.52 -0.74 -1.39; In -1.68 1.74 -1.80; In 0.44 2.83 1.01; In 0.82 -1.08 -2.74; O -1.09 -1.87 2.34; O 1.33 -2.69 1.23; O -1.16 -1.80 -2.65", "imaginary_wavenumber_cm⁻¹": 1351}, "end": {"hydrogen_is": "a hydroxyl", "hydrogen": [{"nearest_O_Å": 0.973, "next_O_Å": 2.34, "between_those_O_Å": 3.26, "nearest_O's_metals": "Zn at 2.08 Å (4 O), In at 2.26 Å (6 O), In at 2.46 Å (5 O)", "Bader_charge_e": 0.57}], "trapped_electrons": {"of_the_highest_filled_level": "In with 5 O has 28% (and gains 0.83 e), In with 5 O has 6% (and gains 0.15 e)", "closest_of_those_metals": "In–In at 3.26 Å, against 3.88 in the perfect film"}}, "end_over_the_start_eV": {"r²SCAN": 0.19, "HSE06": 0.29, "DD-PBE0": 0.31, "HISS": 0.74, "HSE06, relaxed": 0.26}, "barrier_eV": {"r²SCAN": 1.88, "HSE06": 2.11, "DD-PBE0": 2.14, "HISS": 2.63, "HSE06, relaxed": 2.11}, "barrier's_range_across_methods": {"eV": 0.75, "percent_of_their_mean": 35}, "zero-point_change_eV": -0.12, "rates": {"100 °C": {"prefactor_THz": 2400.0, "log10_of_the_rate_per_second": {"r²SCAN": -10.0, "HSE06": -13.1, "DD-PBE0": -13.5, "HISS": -20.1, "HSE06, relaxed": -13.1}, "range_in_decades": 10.1, "H's_rate_over_D's": 4.5}, "250 °C": {"prefactor_THz": 520.0, "log10_of_the_rate_per_second": {"r²SCAN": -3.4, "HSE06": -5.6, "DD-PBE0": -5.9, "HISS": -10.6, "HSE06, relaxed": -5.6}, "range_in_decades": 7.2, "H's_rate_over_D's": 2.2}, "400 °C": {"prefactor_THz": 310.0, "log10_of_the_rate_per_second": {"r²SCAN": 0.4, "HSE06": -1.3, "DD-PBE0": -1.5, "HISS": -5.2, "HSE06, relaxed": -1.3}, "range_in_decades": 5.6, "H's_rate_over_D's": 1.8}}}, {"hop": "from H on metal to a hydroxyl", "saddles_on_the_way": 2, "H_moves_Å": [2.44], "film's_change": {"furthest_move": "In by 1.38 Å", "move_over_0.5_Å": "4 In, 10 O and 2 Zn", "bonds_broken": "4 In–O and 3 Zn–O", "bonds_made": "3 In–O and 5 Zn–O"}, "saddle": {"its_unstable_mode_moves_most": "H", "hydrogen": [{"nearest_O_Å": 1.488, "its_metals": "In at 1.77 Å (4 O)", "Bader_charge_e": 0.0}], "atoms_within_3.5_Å_of_the_moving_H_xyz": "H 0.00 0.00 0.00; O -0.83 0.30 1.19; In 1.72 0.36 0.19; Zn -2.19 0.57 -0.20; O -1.97 -0.98 -1.33; In -0.35 -1.55 2.21; O 1.63 -1.75 1.40; O 1.27 2.42 -0.84; In -0.29 -1.32 -2.56; O 1.55 1.68 1.95; Ga -0.28 1.42 2.66; O 0.14 -2.89 -1.11; Zn -1.70 -2.75 -0.41; O -2.30 2.32 -0.94", "imaginary_wavenumber_cm⁻¹": 1211}, "end": {"hydrogen_is": "a hydroxyl", "hydrogen": [{"nearest_O_Å": 0.996, "next_O_Å": 1.73, "between_those_O_Å": 2.71, "nearest_O's_metals": "Ga at 1.92 Å (5 O), Zn at 2.04 Å (4 O)", "Bader_charge_e": 0.62}], "trapped_electrons": {"of_the_highest_filled_level": "In with 3 O has 30% (and gains 1.02 e)"}}, "end_over_the_start_eV": {"r²SCAN": 0.77, "HSE06": 0.77, "DD-PBE0": 0.79, "HISS": 1.16, "HSE06, relaxed": 0.76}, "barrier_eV": {"r²SCAN": 2.11, "HSE06": 2.28, "DD-PBE0": 2.31, "HISS": 2.73, "HSE06, relaxed": 2.29}, "barrier's_range_across_methods": {"eV": 0.62, "percent_of_their_mean": 26}, "zero-point_change_eV": -0.07, "rates": {"100 °C": {"prefactor_THz": 83.0, "log10_of_the_rate_per_second": {"r²SCAN": -14.6, "HSE06": -16.9, "DD-PBE0": -17.3, "HISS": -22.9, "HSE06, relaxed": -17.0}, "range_in_decades": 8.3, "H's_rate_over_D's": 2.9}, "250 °C": {"prefactor_THz": 32.0, "log10_of_the_rate_per_second": {"r²SCAN": -6.8, "HSE06": -8.5, "DD-PBE0": -8.7, "HISS": -12.8, "HSE06, relaxed": -8.5}, "range_in_decades": 5.9, "H's_rate_over_D's": 1.9}, "400 °C": {"prefactor_THz": 23.0, "log10_of_the_rate_per_second": {"r²SCAN": -2.4, "HSE06": -3.7, "DD-PBE0": -3.9, "HISS": -7.0, "HSE06, relaxed": -3.8}, "range_in_decades": 4.6, "H's_rate_over_D's": 1.6}}}], "notes": ["The search ended while the defect was still finding lower forms, so few of this one's hops were tried."]}], "note_on_the_runs": "A run of rough relaxations has up to four, with the time of all and the steps of the longest.", "run_times": ["rough r²SCAN relaxations of a search, in our DFT code, 9 runs (162 atoms): 383 to 539 s each on 8 vCPUs (AMD EPYC).", "rough r²SCAN bands, with their saddles and descents, in our DFT code, 25 runs (162 atoms): 170 to 2,466 s each on 8 vCPUs (AMD EPYC, AMD EPYC 9755, Intel Xeon).", "rough r²SCAN relaxations of a search, in our DFT code, 9 runs (162 atoms): 837 to 1,109 s each on 4 vCPUs (AMD EPYC 9755, Intel Xeon).", "r²SCAN saddle search and single point, in our DFT code, 4 runs (162 atoms): 272 to 343 s each on 8 vCPUs (AMD EPYC).", "single points in HSE06, DD-PBE0, HISS, with the search for lower states, in our DFT code, 6 runs (162 atoms): 36 to 126 s each on one H200.", "HSE06 saddle search and single point, in our DFT code, 3 runs (162 atoms): 28 to 38 s each on one H200.", "r²SCAN relaxation and single point, in our DFT code, 3 runs (162 atoms): 176 to 420 s each on 8 vCPUs (AMD EPYC).", "HSE06 relaxation and single point, in our DFT code, 3 runs (162 atoms): 23 to 31 s each on one H200.", "the whole cell's rough r²SCAN force constants, by finite differences, in our DFT code (162 atoms): 180 s on one H100.", "the whole cell's rough r²SCAN force constants, by finite differences, in our DFT code, 3 runs (162 atoms): 152 to 210 s each on one H200."]}